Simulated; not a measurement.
{"formula": "Ca7Pt4Sn13", "space_group": "P4/m", "property": "Bader charges", "method": {"name": "r²SCAN, with Bader's analysis of the density", "program": "our DFT code", "known_error": "In our tests on over 100 crystals, our DFT code's and VASP's mean charges of an element differed by 0.01 e in the median, and by about 0.3 e at most, in perchlorates, where our DFT code's match a calculation with all the electrons."}, "notes": ["Sites are numbered by element in the order of the structure's list, and are given only where an element's atoms differ by 0.05 e or more.", "A Bader charge is not an oxidation state: in a salt it's usually smaller, and in an alloy it also counts how the atoms share the space.", "Our own script averages the atoms' charges, and gives any maximum of the density on a bond between two like atoms of a non-metal or metalloid to those atoms.", "Electrons between the atoms, as in an electride, count as an atom's unless the density has a maximum there.", "The values leave out spin–orbit coupling."], "structure": {"cell": {"a": 11.405, "c": 4.693}, "sites": [["Ca", "1a", 0, 0, 0], ["Ca", "2f", 0, 0.5, 0.5], ["Ca", "4k", 0.3302, 0.3313, 0.5], ["Pt", "4j", 0.1211, 0.7208, 0], ["Sn", "1c", 0.5, 0.5, 0], ["Sn", "4j", 0.1131, 0.2899, 0], ["Sn", "4j", 0.2231, 0.5115, 0], ["Sn", "4k", 0.0724, 0.817, 0.5]], "relaxed_in": "r²SCAN", "starting_structure": "a guess, made by putting other elements into another crystal's structure, and relaxing or resizing it with learned potentials"}, "values": {"mean_charges_e": {"Ca": 1.39, "Pt": -1.44, "Sn": -0.31}, "charges_of_unlike_sites_e": {"Ca1": 1.37, "Ca2": 1.43, "Ca3": 1.37, "Sn1": -0.76, "Sn2": -0.04, "Sn3": -0.82, "Sn4": 0.06}, "mean_basin_volumes_Å3": {"Ca": 15.2, "Pt": 27.9, "Sn": 30.2}}, "ground_state": {"method": "r²SCAN", "program": "our DFT code", "energy_above_hull_meV_per_atom": 32, "magnetic_order": "none"}, "run_times": {"this_property": ["Our DFT code, r²SCAN single point with Bader charges (24 atoms, 144 k-points): 37 s on 16 vCPUs (Intel Xeon)."]}}